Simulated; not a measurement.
{"formula": "La4Pd12Zn", "space_group": "Im-3m", "property": "Bader charges", "method": {"name": "r²SCAN, with Bader's analysis of the density", "program": "our DFT code", "known_error": "In our tests on over 100 crystals, our DFT code's and VASP's mean charges of an element differed by 0.01 e in the median, and by about 0.3 e at most, in perchlorates, where our DFT code's match a calculation with all the electrons."}, "notes": ["Sites are numbered by element in the order of the structure's list, and are given only where an element's atoms differ by 0.05 e or more.", "A Bader charge is not an oxidation state: in a salt it's usually smaller, and in an alloy it also counts how the atoms share the space.", "Our own script averages the atoms' charges, and gives any maximum of the density on a bond between two like atoms of a non-metal or metalloid to those atoms.", "Electrons between the atoms, as in an electride, count as an atom's unless the density has a maximum there."], "structure": {"cell": {"a": 8.586}, "sites": [["La", "8c", 0.25, 0.25, 0.25], ["Pd", "12d", 0.25, 0, 0.5], ["Pd", "12e", 0.289, 0, 0], ["Zn", "2a", 0, 0, 0]], "relaxed_in": "r²SCAN", "starting_structure": "a guess, made by putting other elements into another crystal's structure, and relaxing or resizing it with learned potentials"}, "values": {"mean_charges_e": {"La": 1.54, "Pd": -0.53, "Zn": 0.24}, "charges_of_unlike_sites_e": {"Pd1": -0.49, "Pd2": -0.58}, "mean_basin_volumes_Å3": {"La": 19.1, "Pd": 19.0, "Zn": 12.4}}, "ground_state": {"method": "r²SCAN", "program": "our DFT code", "energy_above_hull_meV_per_atom": 0, "magnetic_order": "none"}, "run_times": {"this_property": ["Our DFT code, r²SCAN single point with Bader charges (17 atoms, 7×7×7 k-mesh): 42 s on 4 vCPUs (Intel Xeon)."]}}